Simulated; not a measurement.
{"formula": "Ra3TiS5", "space_group": "I4/mcm", "property": "orbital make-up of the electronic states", "method": {"name": "r²SCAN+rVV10, with Löwdin's projections of the states", "program": "our DFT code", "known_error": "In our tests on 61 crystals, our DFT code and VASP agreed within 0.05 eV on a centre and 1 point on a share nine times in ten, but another choice of orbitals often changes a share by 10 to 60% of itself, and typically moves a centre by 0.1 eV, or by 0.3 for an early metal's d and 0.7 for a metal's p."}, "notes": ["Our DFT code projects the states on free atoms' orbitals, made orthogonal by Löwdin's method, and our own script averages over energy, so counts and shares are approximate.", "A shell's centre is the mean energy of the middle 80% of its filled states, over all its element's atoms, and its marks are the means around their 10% and 90% points. Its count includes its share of the bonds, so a formally empty shell has one too.", "Energies are from the valence-band top, and states are counted down to −17 eV. A shell may have gaps between its marks, so its centre is a mean and needn't be a level. Weight in a distant band can pull a mark far out, and the centre too.", "The shares of the highest filled and the lowest empty state are means over any states that are degenerate with them. Those within 0.3 eV can differ, since a flatter band nearby can outweigh that state.", "The rest of the states lies in shells that aren't named, such as most elements' outer s, or in no orbital, as between the atoms. Most metals' empty p shells aren't projected on, so their neighbours' counts and shares take in part of that weight.", "The empty d shell of Ra is projected on for the shares, and not for the counts.", "The d shell of Ra is wide enough to take in part of the neighbours' states, so its weight in the filled states can be too high.", "The values leave out spin–orbit coupling.", "The remaining notes are on the crystal's structure and ground state.", "Nearly all the compounds of Ra from which the hull is built are copies of like elements' compounds, so a missing competing phase is likelier than usual.", "The gap in r²SCAN+rVV10 is typically 20 to 30% too narrow, by our tests."], "values": {"filled_shells": {"Ti 3d": {"electrons_per_atom": 2.7, "centre_eV": null, "lower_mark_eV": null, "upper_mark_eV": -1.7}, "S 3p": {"electrons_per_atom": 5.1, "centre_eV": -1.91, "lower_mark_eV": -3.1, "upper_mark_eV": -0.5}}, "shares_within_0.3_eV_of_the_valence_band_top_percent": {"S 3p": 87, "Ra 6d": 7, "Ti 3d": 1, "the rest": 5}, "shares_within_0.3_eV_of_the_conduction_band_bottom_percent": {"Ti 3d": 57, "Ra 6d": 26, "S 3p": 11, "the rest": 7}, "shares_of_the_highest_filled_state_percent": {"S 3p": 96, "Ra 6d": 1, "the rest": 2}, "shares_of_the_lowest_empty_state_percent": {"Ti 3d": 42, "Ra 6d": 41, "S 3p": 6, "the rest": 11}}, "structure": {"cell": {"a": 8.66, "c": 14.039}, "sites": [["Ra", "4a", 0, 0, 0.25], ["Ra", "8h", 0.1625, 0.6625, 0], ["Ti", "4b", 0, 0.5, 0.25], ["S", "4c", 0, 0, 0], ["S", "16l", 0.1463, 0.6463, 0.3458]], "relaxed_in": "r²SCAN+rVV10", "starting_structure": "a guess, made by putting other elements into another crystal's structure, with its cell estimated from like compounds, by learned potentials and a fit to DFT's volumes"}, "ground_state": {"method": "r²SCAN+rVV10", "program": "our DFT code", "energy_above_hull_meV_per_atom": 0, "magnetic_order": "none"}, "notes_on_the_results": {"notes": ["Part of Ti 3d lies far down, among the s bands, which pull its lower mark down to −6.7 eV, and can pull its centre too, which comes out at −2.52 eV, so neither is given as a value."]}, "run_times": {"this_property": ["Our DFT code, r²SCAN+rVV10 single point with density of states, 2 runs (18 atoms, 4×4×4 k-mesh, 8×8×8 k-mesh for the density of states): 79 to 82 s each on 16 vCPUs (Intel Xeon).", "Of these, the runs added for the analysis of the shells (methods run: r²SCAN+rVV10) used 22 vCPU-minutes.", "Of these, the runs added for the analysis of the band edges (methods run: r²SCAN+rVV10) used 21 vCPU-minutes.", "A calculation may also rest on runs that weren't added for it."]}}